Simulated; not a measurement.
{"material": "Pm-3m TbMg(100) on Fm-3m NiO(100)", "family": "metals on semiconductors and insulators", "design": {"substrate": "NiO", "film": "TbMg", "fit": 1}, "method": "Our DFT code. r²SCAN+rVV10 with PAW at 480 eV and a dipole correction, on two stoichiometric slabs that meet at one interface, in vacuum. A metal's slab is about 12 Å thick, and another's about 18 to 22 Å, or less in the densest crystals. The learned potential PET-MAD, with D3, thins the strained film, relaxes each slab's far face, and searches the placings of a few stored endings. It moves a magnetic metal, and some other magnets, only as a whole, and those thin as a usual metal does. For up to three pairs of endings, DFT then relaxes up to 6 Å on each side of the interface, with the rest of the film rigid, and the same atoms of each slab alone. The values are those of the pair with the highest work of separation less the cost of its two cuts, which is the potential's less what the bare slabs gain in DFT. Band edges are the unstrained bulk crystals' in HSE06, plus spin–orbit shifts from r²SCAN in VASP where an element is as heavy as Cu (in a magnet, only with Se, Br, Te or I). They are lined up by the atoms' potentials in each slab's middle, and followed to the interface along any field there. Where a metal's carriers enter r²SCAN's own bands, they are read just behind the relaxed atoms. The crystals were relaxed once beforehand in VASP's r²SCAN+rVV10, and PET-MAD ranked their faces.", "check_against_measurements": {"summary": "The barriers were compared with published measurements on 249 pairs, whatever face was measured and with a pair's two barriers related by its measured gap, and were 0.45 eV off for electrons and 0.53 for holes (root mean square), with the largest misses on wide gaps. Their differences between two substrates under one metal beat predicting none, though for electrons only narrowly without the gaps of over 5 eV, but those between two metals on one substrate didn't: they were 0.44 eV off against 0.38, though 70% of those measured at 0.2 eV or more had the right sign. The works were compared with those of 62 pairs, mostly from liquid drops on ceramics or glass and then raised by 28% (the median by which the solid metals' calculated surface energies exceed their liquids' measured surface tensions), and were 0.76 J/m² too high on average, most of all on nitrides, SiC and diamond, and their differences were worse than predicting none (1.04 against 0.54 J/m²). The dipole is unchecked. Where two metals' barriers were calculated to differ by 0.65 eV or more, the measured difference was typically a third of that, so a ranking of metals is the calculation's, and may not hold in real contacts. The 25 electron barriers that were calculated at 0.6 eV or less, with 1.5 eV or more for holes, were 0.5 eV too low on average. About a fifth of the library was added after this comparison: most of its magnets, ordered alloys and semimetals, every crystal of over 24 atoms, and those with Pr, Nd or a noble gas. Eleven electron barriers with those metals, seven of them Cr's, were then 0.77 eV off, or 0.43 without Cr on BN, which was 2.2 eV too low. Three more were stopped unfinished.", "properties": {"electron barrier": {"bar": "missed, with an error in a change of substrate of 0.63 eV, against a bar of 0.40 and 1.31 for predicting no change", "least_change_taken_as_resolved": "0.65 eV"}, "hole barrier": {"bar": "missed, with an error in a change of substrate of 0.80 eV, against a bar of 0.40 and 1.71 for predicting no change", "least_change_taken_as_resolved": "0.8 eV"}}, "failed": {"a barrier's change between two metals on one substrate": "an error of 0.44 eV, against a bar of 0.40 and 0.38 for predicting no change", "work of separation": "an error in a change of 1.04 J/m², against a bar of 0.45 and 0.54 for predicting no change"}}, "known_limit": "Against measurements of liquid metals on crystals with a gap, this method's works of separation did worse than predicting no change. They are those of ideal, clean faces, and can be many times the measured ones, above all on diamond, SiC and nitrides. Where our DFT code holds a lanthanide's 4f shell in the core, it uses pslibrary's PAW files with an added f projector. That projector was set by agreement with VASP, so a repeat in VASP isn't wholly independent. Our DFT code often warns that a k-mesh, which is shifted off Γ, lacks the crystal's symmetry. For 107 bulk crystals with that warning, the HSE06 gaps were within 0.1 eV of VASP's. Its effect on the slabs is untested.", "no_result": "The electrons did not reach self-consistency.", "run_times": ["structure search with the learned potential PET-MAD and D3 (184 atoms): 309 s on 16 vCPUs (AMD EPYC).", "r²SCAN+rVV10 potentials and edges of a bulk crystal in our DFT code (4 atoms): 7 s on 16 vCPUs (AMD EPYC).", "HSE06 band edges of a bulk crystal in our DFT code (4 atoms): 9 s on 16 vCPUs (AMD EPYC).", "r²SCAN+rVV10 relaxation of a slab in our DFT code, 6 runs (40 to 184 atoms): 35 to 4,760 s each on 16 vCPUs (AMD EPYC, Intel Xeon).", "a step, with no result: 18,162 s on 16 vCPUs (AMD EPYC).", "r²SCAN+rVV10 single point of a slab in our DFT code, 3 runs (40 to 144 atoms): 17 to 383 s each on 16 vCPUs (AMD EPYC).", "r²SCAN+rVV10 relaxation of a slab in our DFT code, 2 runs (184 atoms): 6,486 to 15,109 s each on 16 vCPUs (AMD EPYC).", "r²SCAN+rVV10 single point of a slab in our DFT code (184 atoms): 1,840 s on 60 vCPUs (Intel Xeon)."]}